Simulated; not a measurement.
{"formula": "La6CrO12", "space_group": "R-3", "property": "band gap", "method": {"name": "HSE06, without phonons or spin–orbit coupling, but for the values that name the coupling", "program": "dft", "known_error": "We have no test on chromates, and in our tests on 35 oxides of other early transition metals with wide gaps, HSE06 lay 1.0 eV above the measured edge of absorption on average."}, "notes": ["The chromate ion also absorbs light below this gap, by an excitation within the ion, so the gap is no edge of absorption.", "Coordinates of k are in the reciprocal axes of the conventional cell."], "structure": {"cell": {"a": 10.205, "c": 9.884}, "sites": [["La", "18f", 0.0509, 0.2584, 0.65], ["Cr", "3a", 0, 0, 0], ["O", "18f", 0.0393, 0.2289, 0.4057], ["O", "18f", 0.0405, 0.1695, 0.8962]], "relaxed_in": "r²SCAN", "starting_structure": "a guess, made by putting other elements into a known structure and scaling its cell"}, "values": {"band_gap_eV": 2.05, "gap_type": "direct", "valence_top_at": "zone-boundary point k = (0.5, 0.5, 0)", "conduction_bottom_at": "zone-boundary point k = (0.5, 0.5, 0)", "least_direct_gap_eV": 2.05, "band_gap_with_spin_orbit_eV": 2.04}, "ground_state": {"method": "r²SCAN", "program": "dft", "energy_above_hull_meV_per_atom": 136, "band_gap_eV": 1.15, "magnetic_order": "none"}, "notes_on_the_results": {"notes": ["The valence bands are as high at a point near k = (0.03, 0.49, 0.09), to within 0.01 eV.", "The gap with spin–orbit coupling is HSE06's, less the 0.01 eV that the coupling takes from the gap in r²SCAN on this structure."]}, "run_times": {"this_property": ["HSE06 single point with band energies (19 atoms, 54 k-points, bands at 3 k-points): 31 s on 16 vCPUs (AMD EPYC).", "r²SCAN+SOC single point with band energies (19 atoms, 54 k-points, with a search for the band edges over many further k-points): 22 s on 16 vCPUs (AMD EPYC).", "Together these used 14 vCPU-minutes.", "Of these, the runs added for a study of the band edges with spin–orbit coupling (methods run: r²SCAN+SOC) used 5.9 vCPU-minutes.", "A calculation may also rest on runs that weren't added for it."]}}